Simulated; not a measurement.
{"property": "cleavage", "host": "ZnTe", "host_structure": "zinc-blende", "plane": "(1 1 0)", "series": ["The cleavage of zinc-blende ZnTe", "The cleavage of zinc-blende crystals on (1 1 0)"], "definition": "The work of separation is the energy to part the crystal at a cut, per unit area, and so is the sum of the two new faces' energies. The rigid one moves the two sides apart with no atom relaxed, and the traction is its slope with the opening. The cut is the one with the lowest relaxed work that was found in the plane's own cell, and the lowest work also counts any wider cell that was searched. Griffith's toughness is the stress intensity at which a sharp mode-I crack on this plane releases the lowest work, by anisotropic elasticity in plane strain. It is given as a range over the directions of the crack's front. It leaves out lattice trapping and plastic flow, so a ductile metal's real toughness is far higher. The z axis is the plane's normal, so a slab's upper face is (1 1 0).", "method": "r²SCAN in VASP 6.6.1 (a patched build), on 18 atoms that are 19.5 Å thick, in a cell of 4.32 × 6.12 Å, with about 12.5 Å of vacuum once they're apart. The learned potential PET-MAD ranked 2 cuts of the plane's own cell, and searched the lowest for other forms, in 34 relaxations from shakes and bursts of heat. It searched 3 doubled cells and the 2×2 one likewise, for reconstructions and stepped cuts, in 1565 more. r²SCAN then relaxed the starts that are listed, and every value and structure here is DFT's. No atom was added or removed, and a reconstruction of a longer period would be missed. Proposed forms in which a layer peels off were left out, since in a metastable crystal they begin another phase. So were clean faces on which the search's heat or hard shakes had put an atom on another element's site, or sunk one metal below another, which takes diffusion. The slab's middle, with 6 of its atoms, was held as in the crystal. The rest was relaxed on 18 k-points, and the energy is on 50 k-points, with Gaussian smearing of 0.1 eV and, where its faces differ, a dipole correction. A relaxation had that only if the slab has a gap and its two vacuum levels differ by over 1 eV. The closed cell has the same points in the plane, and its cut was opened by lengthening its third vector, with fewer points along that as it opens. All values are from plane waves to 600 eV and the PAW datasets Zn_GW and Te (but Te_GW in HSE06). Stresses were corrected for the basis's Pulay stress. Moments, parallel on each face, were tried on the atoms that lose bonds, in the rigid cut and in any low slab with a gap under 0.6 eV. A magnetic state is given if it's over 4 meV lower, so where moments are just setting in, a traction can be too high by a few per cent of the peak. PBEsol and r²SCAN+rVV10 repeated the key energies, and the traction at r²SCAN's peak, as single points on its structures, strained to their own lattices, but for r²SCAN+rVV10, which is on r²SCAN's. HSE06 repeated the relaxed work on the unstrained structures and 8 k-points, with r²SCAN's change to the finer mesh added. The other functionals had the starting moments of r²SCAN's magnetic states, and tried no others. Bader's charges are from critic2. Neighbours are listed out to 3.23 Å, or to 1.22 times the nearest one's distance if that is more, and gaps are those on the k-mesh. There is no spin–orbit coupling, zero-point motion or temperature.", "known_errors": "On the cases calculated so far, the main method missed its check against published measurements, most of them taken from abstracts or at second hand: Griffith's toughness was off by 31% (0.18 MPa√m) at the median of 37 measured planes of brittle crystals, and too low in 25, and the order was right in 92% of the pairs whose measurements differ by over 30%. The plane of lowest toughness was one that is seen to cleave most readily in 36 of 47 crystals. In a sample of planes, a finer k-mesh or a thicker slab moved the work by under 1%, but by 3% where a face reconstructs deeply. Single points in a second code, our DFT code, on the same structures gave most works within 2%, and all within about 4%. With dispersion a slab still attracts its images: twice the vacuum raised such functionals' works by up to 0.013 J/m², which is 3% of a layered crystal's. A harder search of the wider cells was then added wherever a wider form competes, except in metallic elements, but such a plane may have a still lower one. The traction is that of the cut of the lowest rigid work, and on the learned potential another cut's peak is over 10% lower in 4% of planes.", "rigid_work_of_separation_J_per_m2": {"r2SCAN": 1.279, "PBEsol": 1.292, "r2SCAN+rVV10": 1.512}, "relaxed_work_of_separation_J_per_m2": {"r2SCAN": 0.644, "PBEsol": 0.677, "r2SCAN+rVV10": 0.876, "HSE06": 0.557}, "agreement_on_the_lowest_work": "The methods span 0.319 J/m², or 46% of their mean size.", "peak_traction_GPa": {"r2SCAN": 8.78, "PBEsol": 9.06, "r2SCAN+rVV10": 9.45}, "agreement_on_the_traction": "The methods span 0.67 GPa, or 7% of their mean size.", "opening_at_the_peak_r2SCAN_ang": 0.6, "Griffith_toughness_r2SCAN_MPa_sqrt_m": [0.206, 0.222], "stiffness_along_the_normal_r2SCAN_GPa": 89, "cut": {"bonds_broken_in_the_cell": "2 Zn–Te of 2.65 Å", "outermost_atoms": "1 Zn + 1 Te on both faces", "gap_between_its_atomic_planes_ang": 2.16, "bonds_broken_per_nm2": 7.6, "rigid_work_per_broken_bond_r2SCAN_eV": 1.06}, "perfect_crystal_r2SCAN": {"space_group": "F-43m (216)", "conventional_cell_to_which_the_indices_refer": {"a_ang": 6.116}, "gap_eV": 1.78, "atoms": [{"element": "Zn", "neighbours_ang": "4 Te at 2.648", "bader_charge_e": 0.59}, {"element": "Te", "neighbours_ang": "4 Zn at 2.648", "bader_charge_e": -0.59}]}, "rigid_opening_r2SCAN": {"columns": ["opening_ang", "energy_J_per_m2", "traction_GPa", "gap_eV"], "rows": ["0 | 0.0 | -0.01 | 1.78", "0.15 | 0.039 | 4.62 | 1.73", "0.3 | 0.13 | 7.18 | 1.68", "0.45 | 0.25 | 8.39 | 1.64", "0.6 | 0.38 | 8.78 | 1.59", "0.8 | 0.55 | 8.11 | 1.54", "1.05 | 0.737 | 6.78 | 1.48", "1.4 | 0.935 | 4.66 | 1.42", "1.9 | 1.106 | 2.41 | 1.37", "2.6 | 1.215 | 0.9 | 1.35", "3.6 | 1.262 | 0.16 | 1.37", "apart | 1.279 | – | 1.42"]}, "starts_on_the_coarser_mesh_r2SCAN": [{"start": "the rigid cut", "work_J_per_m2": 0.64, "ended": "as the one given"}, {"start": "a shake of the best", "work_J_per_m2": 0.64}], "relaxed_slab_r2SCAN": {"slab_gap_eV": 2.01, "ionisation_energy_of_the_highest_filled_level_which_may_be_a_surface_state_eV": 5.4, "outermost_atoms_of_either_face": [{"element": "Te", "depth_ang": 0.0, "moved_outwards_ang": 0.2, "moved_sideways_ang": 0.12, "neighbours_ang": "2 Zn at 2.585, 1 Zn at 2.633", "bader_charge_e": -0.55}, {"element": "Zn", "depth_ang": 0.73, "moved_outwards_ang": -0.53, "moved_sideways_ang": 0.44, "neighbours_ang": "3 Te at 2.585", "bader_charge_e": 0.56}, {"element": "Zn", "depth_ang": 2.25, "moved_outwards_ang": 0.11, "moved_sideways_ang": 0.04, "neighbours_ang": "1 Te at 2.633, 2 Te at 2.662, 1 Te at 2.687", "bader_charge_e": 0.58}, {"element": "Te", "depth_ang": 2.38, "moved_outwards_ang": -0.02, "moved_sideways_ang": 0.02, "neighbours_ang": "1 Zn at 2.584, 3 Zn at 2.661", "bader_charge_e": -0.58}], "structure": {"cell_ang": [[4.325, 0.0, 0.0], [0.0, 6.116, 0.0], [0.0, 0.0, 29.8]], "atoms_ang": ["Zn 2.162 3.497 6.783", "Te 0.000 -1.407 6.050", "Zn 4.325 6.077 8.300", "Te 2.162 1.507 8.431", "Zn 6.487 9.179 10.587", "Te 4.325 4.603 10.547", "Zn 8.649 12.232 12.737", "Te 6.487 7.645 12.737", "Zn 10.812 15.290 14.899", "Te 8.649 10.703 14.899", "Zn 12.974 18.348 17.062", "Te 10.812 13.761 17.062", "Zn 15.136 21.411 19.211", "Te 12.974 16.835 19.252", "Zn 17.299 24.425 21.498", "Te 15.136 19.855 21.367", "Zn 19.461 27.961 23.016", "Te 17.299 23.057 23.749"]}}, "run_times": ["r²SCAN relaxation of the crystal, in VASP (2 atoms): 253 s on 16 vCPUs (AMD EPYC).", "a search of cuts and their faces on the learned potential PET-MAD (18 atoms): 115 s on 16 vCPUs (Intel Xeon).", "r²SCAN relaxation of a slab, in VASP (18 atoms): 778 s on 16 vCPUs (AMD EPYC).", "r²SCAN relaxation of a slab, from a shake, in VASP (18 atoms): 1,262 s on 16 vCPUs (AMD EPYC).", "r²SCAN single point of the closed cell, in VASP, 2 runs (18 atoms): 99 to 587 s each on 16 vCPUs (AMD EPYC).", "r²SCAN single point of a slab, in VASP, 3 runs (18 atoms): 273 to 1,016 s each on 16 vCPUs (AMD EPYC).", "r²SCAN single point of a partly opened cut, in VASP, 10 runs (18 atoms): 270 to 596 s each on 16 vCPUs (AMD EPYC, Intel Xeon).", "PBEsol relaxation of the crystal, in VASP (2 atoms): 38 s on 16 vCPUs (AMD EPYC).", "PBEsol single point of the closed cell, in VASP (18 atoms): 187 s on 16 vCPUs (AMD EPYC).", "PBEsol single point of a slab, in VASP, 2 runs (18 atoms): 277 to 281 s each on 16 vCPUs (AMD EPYC, Intel Xeon).", "PBEsol single point of a partly opened cut, in VASP (18 atoms): 246 s on 16 vCPUs (AMD EPYC).", "r²SCAN+rVV10 single point of the closed cell, in VASP (18 atoms): 562 s on 16 vCPUs (AMD EPYC).", "r²SCAN+rVV10 single point of a slab, in VASP, 2 runs (18 atoms): 399 to 702 s each on 16 vCPUs (AMD EPYC).", "r²SCAN+rVV10 single point of a partly opened cut, in VASP (18 atoms): 676 s on 16 vCPUs (AMD EPYC).", "HSE06 single point of the closed cell, in VASP (18 atoms): 1,891 s on 32 vCPUs (AMD EPYC).", "HSE06 single point of a slab, in VASP (18 atoms): 2,121 s on 32 vCPUs (AMD EPYC).", "a search of faces in a wider cell on the learned potential PET-MAD, 4 runs (36 to 72 atoms): 801 to 3,418 s each on 16 vCPUs (AMD EPYC, Intel Xeon).", "r²SCAN phonons and stiffness of the unstrained crystal, in VASP (32 atoms): 2,783 s on 32 vCPUs (Intel Xeon)."]}